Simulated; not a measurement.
{"film": "amorphous InGaZnO₄ (cooled at 3 K/ps)", "defect": "one H in an oxygen vacancy", "series": "Single H atoms in oxygen vacancies in amorphous InGaZnO₄ (cooled at 3 K/ps), from site to site", "method": "Plane-wave PAW DFT in our DFT code, at the one k-point (¼, ¼, ¼) and at the film's own fixed lattice. r²SCAN found the structures, with the middle of a smooth cutoff at 330 eV in the searches and then at 540 eV. HSE06, DD-PBE0 and HISS are single points at those structures, at 510 eV. DD-PBE0 has 1/ε∞ = 0.275 of exact exchange, by the film's calculated ε∞, and HISS is a double range-separated hybrid. An even number of electrons was relaxed without spin, and then tested for a lower magnetic state in r²SCAN, but in the hybrids only at saddles with a narrow gap. \"HSE06, relaxed\" is no single point, but has each structure converged again in HSE06. At each charge DFT relaxed starting structures about the site, and for a full shell that stayed there a learned potential proposed more. The lowest form at the site was taken, which needn't be the lowest in the cell. Where hops were searched, it then settled, step by step, into any lower minimum that it reaches with its electrons kept, either over less than 0.2 eV or, if that minimum is no hop away, by a way no higher than its lowest hop. Values are for the settled form unless they say otherwise. Only forms with the H on metal were searched, and a hydroxyl beside trapped electrons may lie lower. Further electrons count as the defect's if a metal within 4.2 Å of the H has a good share of them, so their trap may be a new bond beside it. Some starts at −1 moved metals or an O by 1 to 3 Å to make room for one, and how fast such a form arises is unknown. The learned potential followed up only the first round of those starts, and only where that gave a new or lower form. A hop moves an O or H by over 1.5 Å to another site, or changes what an H is bonded to. It keeps any trapped electrons at every minimum and saddle on its way, and in r²SCAN has a barrier back of at least 0.15 eV. Its barrier is r²SCAN's highest saddle over the start, with no zero-point energy or correction for images. Where it has several, those within 0.1 eV of that one were tested too, and some lower ones, as where its prefactor is large. Its rate adds the waiting time over any of them that lengthens the wait by a quarter or more in some method. An untested one may still be the slowest. A rate is along that one way, and counts no time in any minimum but the start. A hop's end may fall further. A single hop may be undone, so these aren't the activation energies of diffusion. Climbing-image nudged elastic bands (NEBs) ran towards the likeliest neighbouring minima. A saddle was sought at each hump, and any that converged was relaxed down both sides, until saddles, or NEBs with no hump, joined the two ends, or a few rounds had run. The lowest hops found are given, with each sort of end in turn. Rates are from harmonic transition-state theory with quantum modes and no thermal expansion, times Skodje and Truhlar's tunnelling factor for a parabolic barrier. A prefactor is one saddle's rate divided by exp(−barrier/kT), so it includes the zero-point energy, which the barrier leaves out. Every method's rate has r²SCAN's prefactor, in which any other mode within 15 cm⁻¹ of zero counts as 15. The modes are the whole cell's, at the lower cutoff. Structures and charges are r²SCAN's. In, Ga and Zn count as bonded to O within 2.65, 2.35 and 2.5 Å, and to H within 2.45, 2.2 and 2.25. A bond to O is broken or made if it passes that by 0.15 Å on both sides. Coordinates are in Å from the O, the vacant site, the H or the middle of two H.", "film's_making": "The film is modelled by 8 cubic, periodic and stoichiometric cells of 168 atoms, with no surface and no hydrogen of their own. A learned potential cooled each from a melt, at 3 K/ps from 1,900 to 700 K, at no pressure. r²SCAN relaxed the cells to zero pressure, though a cube keeps a shear stress of about 1 GPa, and aged them: it put a vacancy (neutral, and +2) or a proton at each O, or a hydride beside each metal atom, relaxed, undid that and relaxed again, and kept any form that was over 0.04 eV lower with no O–O or metal–metal bond. A wider search can still find lower ones. A sputtered or ALD film isn't made so, and its structure may differ.", "known_errors": "At 34 sites r²SCAN's search was repeated with twice the effort and another seed. Of their 50 lowest barriers, 37 stayed within 0.05 eV. The rest moved by a median of 24%, and three several-fold, mostly as the defect began in another form. At the full cutoff and with opposite finite differences, 12 hops' r²SCAN prefactors moved by 0.08 of a decade (root mean square; 20%), but the harmonic approximation itself wasn't tested. Converged again in cells eight times as large, in r²SCAN at the lower cutoff, 61 barriers moved by 0.10 eV (root mean square; 12% of their mean), and most where the defect rearranges the film widely. Nine more had saddles whose filled level lay over r²SCAN's conduction edge or within 0.3 eV of it, and at least four of those ionised. Even with their electrons kept at the defect, the nine fell by 25% on average (17% in HSE06 at those structures), and two by over 75%. At the same structures, 31 r²SCAN barriers differed in VASP by 0.05 eV (root mean square; 6%). Against the RPA at the same structures, 36 barriers of defects with H were on average 12% lower in r²SCAN, and 7 to 8% in HSE06 and DD-PBE0, while HISS's scattered by 12%. For 24 of bare vacancies, the root mean square difference was 5% in HSE06 and DD-PBE0, 10% in r²SCAN and 14% in HISS.", "lab_check": "We found no measured barrier or rate that is known to be this defect's, so these values are unchecked. Models of films' anneals and transistors' drift that were built on like calculations have missed their tests against measurements.", "cell": {"atoms": "In24 Ga24 Zn24 O96", "side_Å": 12.88, "film's_density_g/cm³": 5.88}, "site": "cell 5, site 91 (InGaZn), an O that was chosen at random, apart from its cell's others", "charges": [{"charge": "+1", "start": {"vacant_O_site_in_the_perfect_film": {"its_metals_(and_how_many_O_each_has)": "Ga at 1.87 Å (4 O), Zn at 2.06 Å (4 O), In at 2.12 Å (5 O)", "Bader_charge_e": -1.29, "electron's_potential_energy_over_the_mean_at_O_eV": -0.02}, "hydrogen_is": "H on metal", "hydrogen": [{"nearest_O_Å": 2.723, "its_metals": "Zn at 1.69 Å (3 O), In at 2.00 Å (4 O)", "Bader_charge_e": -0.44}]}, "search": "54 relaxations at neighbouring places, 39 NEBs and 51 saddles", "ionising": "It can give electrons to the conduction band, as it becomes a hydroxyl. In r²SCAN the lowest such way found has its top 1.17 eV over the start. That is only an upper bound, and has no rate, since the band lies well over its true edge at this k-point.", "hops": [{"hop": "H moves among the metals", "saddles_on_the_way": 3, "at_the_highest": "a rearrangement on the way", "H_moves_Å": [1.62], "film's_change": {"furthest_move": "O by 1.56 Å", "move_over_0.5_Å": "1 O, 1 Zn and 1 In", "bonds_broken": "1 In–O, 1 Ga–O and 1 Zn–O", "bonds_made": "1 Ga–O and 2 Zn–O"}, "saddle": {"its_unstable_mode_moves_most": "O", "hydrogen": [{"nearest_O_Å": 2.681, "its_metals": "Zn at 1.72 Å (3 O), In at 1.95 Å (5 O)", "Bader_charge_e": -0.45}], "moving_O's_metals": "Zn at 1.94 Å (4 O), Zn at 1.96 Å (5 O), In at 2.12 Å (5 O)", "atoms_within_3.5_Å_of_the_moving_O_xyz": "O 0.00 0.00 0.00; Zn -1.00 -0.89 -1.41; Zn -0.79 0.65 1.67; In 2.05 0.56 -0.07; O 1.27 1.30 1.98; Ga -0.55 -2.43 1.29; O -1.56 -2.34 -0.22; H 2.59 -0.91 1.09; O -1.01 -1.21 2.54; O -2.85 0.44 0.83; Zn -2.48 1.52 -0.72; O 0.19 -0.98 -2.89; O 1.87 1.44 -1.95; O -2.90 -0.07 -1.93", "imaginary_wavenumber_cm⁻¹": 146}, "end": {"hydrogen_is": "H on metal", "hydrogen": [{"nearest_O_Å": 2.723, "its_metals": "Ga at 1.65 Å (3 O), In at 2.28 Å (4 O)", "Bader_charge_e": -0.47}]}, "end_over_the_start_eV": {"r²SCAN": 0.66, "HSE06": 0.68, "DD-PBE0": 0.69, "HISS": 0.73, "HSE06, relaxed": 0.69}, "barrier_eV": {"r²SCAN": 0.98, "HSE06": 1.03, "DD-PBE0": 1.04, "HISS": 1.08, "HSE06, relaxed": 1.03}, "barrier's_range_across_methods": {"eV": 0.1, "percent_of_their_mean": 10}, "zero-point_change_eV": -0.01, "other_saddles_that_slow_it": [{"over_r²SCAN's_highest_eV": {"r²SCAN": 0.0, "HSE06": -0.07, "DD-PBE0": -0.07, "HISS": -0.07}, "imaginary_wavenumber_cm⁻¹": 162, "zero-point_change_eV": -0.05, "prefactor_THz": {"100 °C": 77.0, "250 °C": 61.0, "400 °C": 55.0}}], "rates": {"100 °C": {"prefactor_THz": 47.0, "log10_of_the_rate_per_second": {"r²SCAN": 0.3, "HSE06": -0.3, "DD-PBE0": -0.4, "HISS": -1.0, "HSE06, relaxed": -0.3}, "range_in_decades": 1.2, "H's_rate_over_D's": 1.2}, "250 °C": {"prefactor_THz": 49.0, "log10_of_the_rate_per_second": {"r²SCAN": 4.0, "HSE06": 3.7, "DD-PBE0": 3.6, "HISS": 3.2, "HSE06, relaxed": 3.7}, "range_in_decades": 0.8, "H's_rate_over_D's": 1.1}, "400 °C": {"prefactor_THz": 50.0, "log10_of_the_rate_per_second": {"r²SCAN": 6.1, "HSE06": 5.9, "DD-PBE0": 5.8, "HISS": 5.5, "HSE06, relaxed": 5.9}, "range_in_decades": 0.6, "H's_rate_over_D's": 1.1}}, "notes": ["Its rates, and H's over D's (in r²SCAN), count the other saddle given too, while the barrier and the prefactor beside them are those of r²SCAN's highest alone. A height over it is from single points at both saddles, as the search left them, with spin tested only at a narrow gap. Relaxed HSE06 takes HSE06's."]}, {"hop": "from H on metal to a hydroxyl", "saddles_on_the_way": 3, "H_moves_Å": [2.35], "film's_change": {"furthest_move": "O by 1.55 Å", "move_over_0.5_Å": "2 O, 1 Ga, 1 Zn and 1 In", "bonds_broken": "4 In–O, 1 Ga–O and 2 Zn–O", "bonds_made": "1 Ga–O and 2 Zn–O"}, "saddle": {"its_unstable_mode_moves_most": "H", "hydrogen": [{"nearest_O_Å": 1.514, "its_metals": "In at 1.82 Å (3 O)", "Bader_charge_e": -0.02}], "atoms_within_3.5_Å_of_the_moving_H_xyz": "H 0.00 0.00 0.00; O 1.25 -0.37 -0.77; In -1.34 1.20 0.29; Ga 0.99 -2.14 -0.26; O 1.33 2.11 0.42; O -0.68 -2.56 -0.99; Ga 2.69 0.82 0.40; O -1.07 2.13 -1.59; O 2.83 -0.83 1.22; Zn -0.48 0.59 3.13; Ga -0.47 1.09 -3.00; Ga -1.43 -1.68 -2.39; Zn 2.37 0.20 -2.35; O -0.12 -0.71 -3.32; O -1.76 1.83 2.39; O 0.58 -3.21 1.24", "imaginary_wavenumber_cm⁻¹": 938}, "end": {"hydrogen_is": "a hydroxyl", "hydrogen": [{"nearest_O_Å": 0.977, "next_O_Å": 1.95, "between_those_O_Å": 2.8, "nearest_O's_metals": "Ga at 1.89 Å (4 O), Zn at 2.08 Å (4 O)", "Bader_charge_e": 0.58}], "trapped_electrons": {"of_the_highest_filled_level": "In with 3 O has 27% (and gains 0.87 e), Zn with 3 O has 12% (and gains 0.22 e)", "closest_of_those_metals": "In–Zn at 2.66 Å, against 2.90 in the perfect film"}}, "end_over_the_start_eV": {"r²SCAN": 0.2, "HSE06": 0.04, "DD-PBE0": 0.04, "HISS": 0.04, "HSE06, relaxed": 0.04}, "barrier_eV": {"r²SCAN": 1.28, "HSE06": 1.2, "DD-PBE0": 1.21, "HISS": 1.22, "HSE06, relaxed": 1.21}, "barrier's_range_across_methods": {"eV": 0.08, "percent_of_their_mean": 6}, "zero-point_change_eV": -0.01, "rates": {"100 °C": {"prefactor_THz": 41.0, "log10_of_the_rate_per_second": {"r²SCAN": -3.6, "HSE06": -2.6, "DD-PBE0": -2.8, "HISS": -2.9, "HSE06, relaxed": -2.7}, "range_in_decades": 1.0, "H's_rate_over_D's": 2.4}, "250 °C": {"prefactor_THz": 30.0, "log10_of_the_rate_per_second": {"r²SCAN": 1.2, "HSE06": 1.9, "DD-PBE0": 1.8, "HISS": 1.7, "HSE06, relaxed": 1.8}, "range_in_decades": 0.7, "H's_rate_over_D's": 1.8}, "400 °C": {"prefactor_THz": 27.0, "log10_of_the_rate_per_second": {"r²SCAN": 3.9, "HSE06": 4.4, "DD-PBE0": 4.3, "HISS": 4.3, "HSE06, relaxed": 4.4}, "range_in_decades": 0.6, "H's_rate_over_D's": 1.6}}}, {"hop": "H moves among the metals", "saddles_on_the_way": 1, "H_moves_Å": [3.86], "film's_change": {"furthest_move": "O by 1.54 Å", "move_over_0.5_Å": "3 O and 1 Zn", "bonds_broken": "1 Ga–O and 2 Zn–O", "bonds_made": "1 Ga–O and 2 Zn–O"}, "saddle": {"its_unstable_mode_moves_most": "H", "hydrogen": [{"nearest_O_Å": 2.246, "its_metals": "Zn at 1.87 Å (3 O), Zn at 1.93 Å (4 O), Zn at 2.04 Å (4 O)", "Bader_charge_e": -0.4}], "atoms_within_3.5_Å_of_the_moving_H_xyz": "H 0.00 0.00 0.00; Zn -0.68 -1.67 -0.49; Zn -1.07 -0.09 1.61; Zn -1.32 0.84 -1.31; O -2.19 -0.47 -0.13; O 0.36 1.90 -1.18; O 1.16 -2.03 -0.87; Ga 0.44 2.40 0.62; O 0.01 -1.57 2.11; O -0.45 1.67 2.14; O 2.78 -0.45 0.69; In 1.78 -2.38 1.21; In 2.98 -0.80 -1.31", "imaginary_wavenumber_cm⁻¹": 89}, "end": {"hydrogen_is": "H on metal", "hydrogen": [{"nearest_O_Å": 2.513, "its_metals": "Ga at 1.57 Å (4 O), Zn at 1.80 Å (4 O)", "Bader_charge_e": -0.4}]}, "end_over_the_start_eV": {"r²SCAN": 0.33, "HSE06": 0.27, "DD-PBE0": 0.23, "HISS": 0.05, "HSE06, relaxed": 0.29}, "barrier_eV": {"r²SCAN": 1.47, "HSE06": 1.44, "DD-PBE0": 1.44, "HISS": 1.44, "HSE06, relaxed": 1.44}, "barrier's_range_across_methods": {"eV": 0.03, "percent_of_their_mean": 2}, "zero-point_change_eV": 0.0, "rates": {"100 °C": {"prefactor_THz": 3.3, "log10_of_the_rate_per_second": {"r²SCAN": -7.3, "HSE06": -6.9, "DD-PBE0": -6.9, "HISS": -6.9, "HSE06, relaxed": -6.9}, "range_in_decades": 0.4, "H's_rate_over_D's": 1.2}, "250 °C": {"prefactor_THz": 3.3, "log10_of_the_rate_per_second": {"r²SCAN": -1.6, "HSE06": -1.3, "DD-PBE0": -1.3, "HISS": -1.3, "HSE06, relaxed": -1.3}, "range_in_decades": 0.3, "H's_rate_over_D's": 1.2}, "400 °C": {"prefactor_THz": 3.3, "log10_of_the_rate_per_second": {"r²SCAN": 1.5, "HSE06": 1.8, "DD-PBE0": 1.8, "HISS": 1.8, "HSE06, relaxed": 1.7}, "range_in_decades": 0.2, "H's_rate_over_D's": 1.1}}}]}], "note_on_the_runs": "A run of rough relaxations has up to four, with the time of all and the steps of the longest.", "run_times": ["rough r²SCAN relaxations of a search, in our DFT code, 18 runs (168 atoms): 290 to 670 s each on 8 vCPUs (AMD EPYC).", "rough r²SCAN bands, with their saddles and descents, in our DFT code, 39 runs (168 atoms): 122 to 1,592 s each on 8 vCPUs (AMD EPYC).", "r²SCAN saddle search and single point, in our DFT code, 4 runs (168 atoms): 263 to 361 s each on 8 vCPUs (AMD EPYC, Intel Xeon).", "single points in HSE06, DD-PBE0, HISS, with the search for lower states, in our DFT code, 6 runs (168 atoms): 38 to 92 s each on one H200.", "HSE06 saddle search and single point, in our DFT code, 3 runs (168 atoms): 35 to 46 s each on one H200.", "r²SCAN relaxation and single point, in our DFT code, 3 runs (168 atoms): 220 to 280 s each on 8 vCPUs (AMD EPYC, Intel Xeon).", "HSE06 relaxation and single point, in our DFT code, 3 runs (168 atoms): 23 to 26 s each on one H200.", "the whole cell's rough r²SCAN force constants, by finite differences, in our DFT code, 4 runs (168 atoms): 165 to 229 s each on one H200.", "the whole cell's rough r²SCAN force constants, by finite differences, in our DFT code (168 atoms): 218 s on one H100.", "single points in r²SCAN, HSE06, DD-PBE0, HISS, with the search for lower states, in our DFT code, 3 runs (168 atoms): 45 to 65 s each on one H100."]}